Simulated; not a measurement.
{"series": "Pairs of Zn on a site of In with a defect on a site of In in bixbyite In2O3, at the charge +2", "what_changes": "the partner", "about": "These values are gathered from the members' own records, and the series may have further members that aren't given here. A pair of members is compared in the methods that have both. The methods disagree on it if two put it in opposite orders, each by more than any stated margin, and it's otherwise too close to tell if one is within that margin. Signs are counted likewise. A percentage is null where the mean size is within the margin. Agreement between methods doesn't show that they're right.", "quantities": [{"quantity": "the relaxation volume with the Fermi level tied to the conduction band's edge, in Å³", "methods_and_checks": ["Plane-wave PAW DFT, from supercells' stresses, with each method on its own lattice. Against measurements, and as a share of their mean size, HSE06 missed the volumes of 12 dopants in Si, Ge, GaAs and diamond by 20% on average, the pressure shifts of 16 levels in Si, Ge, GaAs and InP by 19%, and the traceless dipoles of 6 defects in Si and diamond by 26%, with every clear sign right. Most of those levels' shifts are largely the band's own. No other host was checked, and so no oxide or nitride."], "members": [{"member": "Mo on a site of In", "HSE06": 8.0, "DD-r²SCAN": 7.0, "r²SCAN": 6.5}, {"member": "W on a site of In", "HSE06": 8.3, "DD-r²SCAN": 7.4, "r²SCAN": 6.8}, {"member": "Zr on a site of In", "note": "In the search this pair lay above its separated parts at every Fermi level, so it isn't bound, and would last only while they can't move.", "HSE06": 10.9, "DD-r²SCAN": 11.0, "HSEsol": 9.7}], "agreement": {"margin": 0.7, "all methods": {"on_each_member's_sign": {"agree": 3, "disagree": 0}, "on_each_pair's_order": {"agree": 2, "disagree": 0, "too_close_to_tell": 1}}, "DD-r²SCAN against HSE06": {"on_each_member's_sign": {"agree": 3, "disagree": 0}, "on_each_pair's_order": {"agree": 2, "disagree": 0, "too_close_to_tell": 1}, "mean_difference": -0.6, "mean_absolute_difference_as_percent_of_the_mean_size": 7.4, "mean_absolute_difference_in_changes_between_members_as_percent_of_their_mean_size": 37.9}, "r²SCAN against HSE06": {"on_each_member's_sign": {"agree": 2, "disagree": 0}, "on_each_pair's_order": {"agree": 0, "disagree": 0, "too_close_to_tell": 1}, "mean_difference": -1.5, "mean_absolute_difference_as_percent_of_the_mean_size": 18.4, "mean_absolute_difference_in_changes_between_members_as_percent_of_their_mean_size": null}}}]}